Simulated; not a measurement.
{"formula": "KAg3Po2", "space_group": "C2/m", "property": "Bader charges", "method": {"name": "r²SCAN+rVV10, with Bader's analysis of the density", "program": "our DFT code", "known_error": "In our tests on over 100 crystals, our DFT code's and VASP's mean charges of an element differed by 0.01 e in the median, and by about 0.3 e at most, in perchlorates, where our DFT code's match a calculation with all the electrons."}, "notes": ["A Bader charge is not an oxidation state: in a salt it's usually smaller, and in an alloy it also counts how the atoms share the space.", "Our own script averages the atoms' charges, and gives any maximum of the density on a bond between two like atoms of a non-metal or metalloid to those atoms.", "Electrons between the atoms, as in an electride, count as an atom's unless the density has a maximum there.", "The values leave out spin–orbit coupling.", "The remaining notes are on the crystal's structure and ground state.", "Rough estimates, from structures that learned potentials relaxed, put some other structures of this formula higher, and DFT didn't calculate them.", "Nearly all the compounds of Po from which the hull is built are copies of like elements' compounds, so a missing competing phase is likelier than usual."], "caution": "The crystal's structure or ground state is in some doubt; see the notes after the results.", "structure": {"cell": {"a": 17.658, "b": 4.617, "c": 9.163, "beta": 113.4}, "sites": [["K", "4i", 0.1343, 0, 0.0486], ["Ag", "4i", 0.059, 0, 0.4175], ["Ag", "4i", 0.3053, 0, 0.5293], ["Ag", "4i", 0.4167, 0, 0.3799], ["Po", "4i", 0.2064, 0, 0.7169], ["Po", "4i", 0.4788, 0, 0.7886]], "relaxed_in": "r²SCAN+rVV10", "starting_structure": "a guess, made by putting other elements into another crystal's structure, with its cell estimated from like compounds, by learned potentials and a fit to DFT's volumes"}, "values": {"mean_charges_e": {"K": 0.79, "Ag": 0.07, "Po": -0.5}, "mean_basin_volumes_Å3": {"K": 23.1, "Ag": 21.0, "Po": 42.6}}, "ground_state": {"method": "r²SCAN+rVV10", "program": "our DFT code", "energy_above_hull_meV_per_atom": 10, "magnetic_order": "none"}, "notes_on_the_results": {"notes": ["The remaining notes are on the crystal's structure and ground state.", "The ground state's bands, in r²SCAN+rVV10, touch or overlap only slightly, and that functional can close a real gap."]}, "run_times": {"this_property": ["Our DFT code, r²SCAN+rVV10 single point with Bader charges (12 atoms, 288 k-points): 41 s on 16 vCPUs (Intel Xeon)."]}}